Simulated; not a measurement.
{"formula": "Sr6RhRu2O12", "space_group": "C2/m", "property": "magnetic ground state among collinear orders", "method": {"name": "r²SCAN", "program": "dft", "known_error": "On oxides and halides that come out as metals without a U in our tests, it told rightly whether a magnet has a net moment or is an antiferromagnet in 25 of 44, and gave moments to 32 of 38 that have no magnetic order. Its competing phases and elements may have used one too. Put on one zero, their energies agreed within 0.13 meV per atom in nine of ten, but about one magnetic run in fifty ended in another state."}, "notes": ["The moments are spins alone, and a site's is that within a sphere whose radius is about 0.4 of its atom's shortest bond. That holds only a third to three quarters of a 4d or 5d ion's spin.", "A label such as O1 counts that element's sites, in the structure's order.", "Without a U, r²SCAN can turn an insulating oxide or halide with moments into a metal.", "r²SCAN can give a metal moments that are too large, or that the real one lacks, and can choose the wrong order."], "caution": "Some of these results are doubtful; see the notes after them.", "values": {"magnetic_order": "antiferromagnetic", "kind_of_order_is_decided_in_this_method": true, "net_moment_μB_per_formula_unit": 0.0, "site_moments_μB": {"Rh": [0.03, -0.03], "Ru": [1.16, -1.16], "O1": [0.2, -0.2, 0.0], "O3": [0.04, -0.04], "O4": [0.04, -0.04], "O5": [0.18, -0.18, 0.12, -0.12]}, "list_of_orders": [{"order": "the ground state's order (spins opposed in half of the Ru–Ru pairs at 3.91 Å and 3/5 at 6.88 Å)", "energy_meV_per_magnetic_atom": -7.5}, {"order": "spins opposed in half of the Ru–Ru pairs at 3.91 Å and 2/5 at 6.88 Å", "energy_meV_per_magnetic_atom": -4.4}, {"order": "parallel spins", "energy_meV_per_magnetic_atom": 0}, {"order": "spins opposed in none of the Ru–Ru pairs at 3.91 Å and all at 6.88 Å", "energy_meV_per_magnetic_atom": 3.3}, {"order": "spins opposed in all of the Ru–Ru pairs at 3.91 Å and half at 6.88 Å", "energy_meV_per_magnetic_atom": 35}]}, "structure": {"cell": {"a": 16.519, "b": 5.503, "c": 6.906, "beta": 113.48}, "sites": [["Sr", "4i", 0.1151, 0, 0.7073], ["Sr", "4i", 0.2125, 0, 0.2932], ["Sr", "4i", 0.4518, 0, 0.7104], ["Rh", "2a", 0, 0, 0], ["Ru", "4i", 0.3326, 0, 1.0002], ["O", "4e", 0.25, 0.25, 0], ["O", "4i", 0.0541, 0, 0.3272], ["O", "4i", 0.2789, 0, 0.6783], ["O", "4i", 0.3869, 0, 0.3215], ["O", "8j", 0.0857, 0.2531, 0.0029]], "relaxed_in": "r²SCAN", "starting_structure": "a guess, made by putting other elements into another crystal's structure, and relaxing or resizing it with learned potentials"}, "ground_state": {"method": "r²SCAN", "program": "dft", "energy_above_hull_meV_per_atom": 0}, "notes_on_the_results": {"notes": ["By their coarse meshes of k-points, the list's energies can be several meV off.", "Spins are opposed in half of the Ru–Ru pairs at 3.88 Å and in all at 5.50 Å. The spins form (1 1 −1) layers 1.4 to 2.9 Å apart, two up and two down. The pairs that O bridges at over 140° are Ru–O–Ru at 3.88 Å (180°), half opposed.", "This is the lowest state found from 15 collinear starts. The list's distances and energies, per Ru, are from rougher runs with fewer k-points, on the structure relaxed from parallel spins. With the two compared states relaxed and with the full k-points, this state lies 30 meV per Ru below parallel spins. The list leaves out further states, from +36 up.", "In its magnetic order, a distortion strains the crystal by up to 0.8% and shifts atoms by up to 0.04 Å, which is averaged out in the structure that is given. Before that averaging, Ru has 6 O at 1.90 to 2.04 Å.", "The ground state leaves out spin–orbit coupling, which is strong on Ru, and can change or remove the moments, and with them the order and any gap."]}}